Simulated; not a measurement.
{"reaction": "IrF4I2 + HI → IrF3I3 + HF", "what": "Protolysis in the gas: the I of HI takes the place of F on Ir, and that leaves with its H.", "about": "One reaction of two uncharged molecules in the gas. The first is a precursor for atomic layer or chemical vapour deposition, a fragment of one or the product of its earlier exchanges, and the other a co-reactant, etchant, by-product or radical that it may meet. Such reactions run where doses overlap, and are only analogues of those on a surface. The reaction was listed by rule, so the same pair may react faster in another way, and its molecules may never have been made. Each is taken as a monomer, though some, such as BH3 and many of Al's, dimerise. Formulas show which atoms are joined, and no multiple bonds.", "method": {"program": "PySCF 2.15.1, in Gaussian basis sets with density fitting. Elements beyond Kr have scalar-relativistic core potentials, and lighter ones no relativity.", "search": "The learned potential OrbMol-v2 searched each molecule's shapes, conformers and spins. It sought the path from random guesses with the bonds half made, and by drawing the free molecules together, and followed each saddle down on both sides. Isomers of one complex are taken to interconvert freely.", "structures": "The lowest few forms of each molecule and the lowest path's saddles were relaxed in ωB97X-D3(BJ), in def2-TZVP with def2-SVP on C and H. So were that path's intermediates, and the reactants' complex and the deepest one where the potential binds them by over 34 kJ/mol, in one whole spin. That functional also gave the harmonic vibrations (by finite differences), the dipoles, the Mayer bond orders and the Hirshfeld charges, whose free atoms are spherical, spin-restricted Hartree–Fock ones."}, "no_result": "No minimum was found in which IrF3I3 stays as it's written. In ωB97X-D3(BJ) the lowest of its 9 starts relaxed to a form in which a new I–I bond has formed and a ligand has left the Ir. So no path was sought.", "run_times": ["search over shapes, conformers and spins, with the learned potential OrbMol-v2, 4 runs (2 to 7 atoms): 7 to 43 s each on 4 vCPUs (AMD EPYC, Intel Xeon).", "ωB97X-D3(BJ) relaxations and vibrations, and single points in four functionals, in PySCF, 2 runs (7 atoms): 14,844 to 17,692 s each on 16 vCPUs (AMD EPYC).", "ωB97X-D3(BJ) relaxations and vibrations, and single points in four functionals, in PySCF, 2 runs (2 atoms): 10 to 11 s each on 4 vCPUs (AMD EPYC)."]}